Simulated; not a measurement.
{"formula": "Cm6IrCl11", "space_group": "C2/m", "property": "orbital make-up of the electronic states", "method": {"name": "r²SCAN+rVV10, with Löwdin's projections of the states", "program": "our DFT code", "known_error": "In our tests on 61 crystals, our DFT code and VASP agreed within 0.05 eV on a centre and 1 point on a share nine times in ten, but another choice of orbitals often changes a share by 10 to 60% of itself, and typically moves a centre by 0.1 eV, or by 0.3 for an early metal's d and 0.7 for a metal's p."}, "notes": ["Our DFT code projects the states on free atoms' orbitals, made orthogonal by Löwdin's method, and our own script averages over energy, so counts and shares are approximate.", "A shell's centre is the mean energy of the middle 80% of its filled states, over all its element's atoms, and its marks are the means around their 10% and 90% points. Its count includes its share of the bonds, so a formally empty shell has one too.", "Energies are from the valence-band top, and states are counted down to −12 eV, or −17 for Cm 6d and Cl 3p. A shell may have gaps between its marks, so its centre is a mean and needn't be a level. Weight in a distant band can pull a mark far out, and the centre too.", "In reality the 5f states of Cm are much changed by spin–orbit coupling and by correlation, which are left out, so their figures are only a rough guide.", "The shares of the highest filled and the lowest empty state are means over any states that are degenerate with them. Those within 0.3 eV can differ, since a flatter band nearby can outweigh that state.", "The rest of the states lies in shells that aren't named, such as most elements' outer s, or in no orbital, as between the atoms. Most metals' empty p shells aren't projected on, so their neighbours' counts and shares take in part of that weight.", "The d shell of Cm is wide enough to take in part of the neighbours' states, so its weight in the filled states can be too high.", "These states are calculated without spin–orbit coupling, which would split Ir 5d.", "The remaining notes are on the crystal's structure and ground state.", "Nearly all the compounds of Cm from which the hull is built are copies of like elements' compounds, so a missing competing phase is likelier than usual.", "r²SCAN+rVV10 can choose the wrong magnetic order, or give one to a crystal that really has none."], "caution": "The crystal's structure or ground state is in some doubt; see the notes after the results.", "structure": {"cell": {"a": 10.248, "b": 12.466, "c": 7.204, "beta": 94.73}, "sites": [["Cm", "4i", 0.1949, 0, 0.2424], ["Cm", "8j", 0.1377, 0.1541, 0.7736], ["Ir", "2a", 0, 0, 0], ["Cl", "2c", 0, 0, 0.5], ["Cl", "4i", 0.3109, 0, 0.6305], ["Cl", "8j", 0.1225, 0.2196, 0.3625], ["Cl", "8j", 0.1499, 0.3576, 0.9402]], "relaxed_in": "r²SCAN+rVV10", "starting_structure": "a guess, made by putting other elements into another crystal's structure, with its cell estimated from like compounds, by learned potentials and a fit to DFT's volumes"}, "values": {"filled_shells": {"Cm 6d": {"electrons_per_atom": 1.6, "centre_eV": -3.9, "lower_mark_eV": -6.9, "upper_mark_eV": -0.2}, "Cm 5f": {"electrons_per_atom": 7.2, "centre_eV": -4.14, "lower_mark_eV": -4.9, "upper_mark_eV": -3.3}, "Ir 5d": {"electrons_per_atom": 7.8, "centre_eV": -2.76, "lower_mark_eV": -4.2, "upper_mark_eV": -2.3}, "Cl 3p": {"electrons_per_atom": 5.3, "centre_eV": -5.59, "lower_mark_eV": -7.0, "upper_mark_eV": -4.2}}, "shares_within_0.3_eV_of_the_valence_band_top_percent": {"Cm 6d": 64, "Cm 5f": 11, "Cl 3p": 7, "the rest": 18}, "shares_within_0.3_eV_of_the_conduction_band_bottom_percent": {"Cm 5f": 87, "Cm 6d": 8, "Cl 3p": 1, "the rest": 4}, "shares_of_the_highest_filled_state_percent": {"Cm 6d": 57, "Cm 5f": 15, "Cl 3p": 9, "the rest": 18}, "shares_of_the_lowest_empty_state_percent": {"Cm 5f": 48, "Cm 6d": 30, "Cl 3p": 5, "the rest": 16}}, "ground_state": {"method": "r²SCAN+rVV10", "program": "our DFT code", "energy_above_hull_meV_per_atom": 18, "magnetic_order": "antiferromagnetic"}, "notes_on_the_results": {"notes": ["The remaining notes are on the crystal's structure and ground state.", "In rougher runs, whose k-points may differ, another magnetic order lies only 0.8 meV per Cm above the one that is given, and has a gap in r²SCAN+rVV10 that is about 0.3 eV narrower.", "The ground state's band edges weren't searched for again with spin–orbit coupling, so its gap with that may be too wide.", "At its size, the gap in r²SCAN+rVV10 is typically 20 to 40% too narrow, by our tests, and can be under half the real one."]}, "run_times": {"this_property": ["Our DFT code, r²SCAN+rVV10 single point with density of states (36 atoms, 48 k-points, 196-point k-mesh for the density of states, spin-polarised): 5.6 min on 16 vCPUs (Intel Xeon)."]}}